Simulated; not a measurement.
{"formula": "SrSc2Si3O10", "space_group": "P2_1/m", "property": "lattice thermal conductivity", "of": {"temperature_K": 600}, "method": {"name": "the phonons' Boltzmann equation with three-phonon, four-phonon and isotope scattering, and wave-like tunnelling between branches, on forces from r²SCAN", "program": "The DFT code, phono3py 4.13 and FourPhonon 1.3, with our own scripts for the force constants", "known_error": "In our test of r²SCAN near 300 K on 44 crystals that are bonded in three dimensions, it lay typically 13% above single crystals' measured values and 50% above polycrystals', and one in ten was off by a factor of 2."}, "notes": ["The crystal is taken as perfectly ordered, and any mixing of its elements on one kind of site, as in a solid solution, would usually lower the conductivity, and greatly if their masses differ widely.", "The conductivity is a mean over directions, for the perfect lattice as it is at 0 K, whether or not that survives to this temperature.", "The force constants were fitted to the forces in 70 randomly displaced supercells, with Born charges found by perturbation theory with r²SCAN.", "The strongest bonds set the cubic forces' share, which says little of a loosely held atom.", "The carriers' medians are weighted by the heat that each mode carries, and that of the free path needn't be the product of the other two. These medians follow whichever modes still carry the heat, so more scattering can raise them.", "Branches are counted from the lowest at each wavevector.", "The phonons' mesh has 147 wavevectors, and a listed mode's share of the heat is that of all its equivalent wavevectors together. The modes nearest Γ also stand for the longer waves that the mesh misses, so their shares, and those of the lowest frequencies, depend on the mesh.", "Tunnelling between branches is in the conductivity, and is left out of the shares of the heat and of the medians.", "An element's sites are numbered in the order in which the structure lists them.", "Wavevectors q are in the reciprocal axes of the conventional cell.", "The remaining notes are on the crystal's structure and ground state.", "The gap in r²SCAN is typically 20 to 30% too narrow, by our tests."], "structure": {"cell": {"a": 5.24, "b": 11.729, "c": 6.527, "beta": 106.1}, "sites": [["Sr", "2e", 0.2415, 0.25, 0.0029], ["Sc", "4f", 0.1545, 0.6018, 0.6758], ["Si", "2e", 0.4213, 0.25, 0.5288], ["Si", "4f", 0.3034, 0.5524, 0.2006], ["O", "2e", 0.1241, 0.25, 0.3687], ["O", "2e", 0.6509, 0.25, 0.407], ["O", "4f", 0.1167, 0.5389, 0.3632], ["O", "4f", 0.1322, 0.614, 0.9846], ["O", "4f", 0.4481, 0.141, 0.6884], ["O", "4f", 0.4517, 0.0655, 0.1818]], "relaxed_in": "r²SCAN", "starting_structure": "a guess, made by putting other elements into another crystal's structure, and relaxing or resizing it with learned potentials"}, "values": {"conductivity_W_per_m_K": 3.0, "conductivity_by_axis_W_per_m_K": {"a": 3.2, "b": 2.7, "c": 3.1}, "isotopically_pure_conductivity_W_per_m_K": 3.0, "conductivity_in_100_nm_grains_W_per_m_K": 2.6, "conductivity_by_axis_within_one_100_nm_grain_W_per_m_K": {"a": 2.6, "b": 2.5, "c": 2.6}, "frequency_below_which_heat_is_carried_in_100_nm_grains_cm-1": {"50%": 79, "90%": 374}, "percent_of_heat_by_the_lowest_three_branches_in_100_nm_grains": 58, "lattice_thermal_diffusivity_mm2_per_s": 0.99, "isochoric_heat_capacity_MJ_per_m3_K": 3.02, "heat_carriers": {"median_free_path_nm": 16, "median_speed_km_per_s": 3.3, "median_lifetime_ps": 4.8, "percent_of_heat_capacity_that_carries_half_the_heat": 0.6}, "frequency_below_which_heat_is_carried_cm-1": {"50%": 72, "90%": 318}, "percent_of_heat_by_frequency_cm-1": {"0 to 50": 25, "50 to 100": 45, "100 to 150": 7, "150 to 200": 6, "200 to 250": 4, "250 to 300": 2, "300 to 350": 2, "350 to 400": 2, "400 to 450": 1, "450 to 500": 1, "over 500": 5}, "percent_of_heat_by_branch": {"1": 22, "2": 28, "3": 15, "4": 5, "5": 2, "6": 1, "7 to 96": 27}, "modes_that_carry_the_most_heat": [{"branch": 2, "at": "q = (1/7, 0, 0)", "equivalent_wavevectors": 2, "frequency_cm-1": 40, "speed_km_per_s": 4.1, "lifetime_ps": 23, "percent_of_heat": 5.0}, {"branch": 3, "at": "q = (0, 0, 1/7)", "equivalent_wavevectors": 2, "frequency_cm-1": 59, "speed_km_per_s": 7.2, "lifetime_ps": 7.5, "percent_of_heat": 3.7}, {"branch": 2, "at": "q = (0, 0, 1/7)", "equivalent_wavevectors": 2, "frequency_cm-1": 32, "speed_km_per_s": 4.1, "lifetime_ps": 22, "percent_of_heat": 3.5}, {"branch": 1, "at": "q = (0, 0, 1/7)", "equivalent_wavevectors": 2, "frequency_cm-1": 28, "speed_km_per_s": 3.8, "lifetime_ps": 22, "percent_of_heat": 3.0}, {"branch": 2, "at": "q = (1/7, 1/3, 0)", "equivalent_wavevectors": 4, "frequency_cm-1": 51, "speed_km_per_s": 3.8, "lifetime_ps": 8.6, "percent_of_heat": 2.8}, {"branch": 2, "at": "q = (0, 1/3, 0)", "equivalent_wavevectors": 2, "frequency_cm-1": 43, "speed_km_per_s": 4.4, "lifetime_ps": 10.0, "percent_of_heat": 2.8}, {"branch": 3, "at": "q = (1/7, 0, −1/7)", "equivalent_wavevectors": 2, "frequency_cm-1": 80, "speed_km_per_s": 6.5, "lifetime_ps": 4.8, "percent_of_heat": 2.5}, {"branch": 2, "at": "q = (0, 1/3, 1/7)", "equivalent_wavevectors": 4, "frequency_cm-1": 51, "speed_km_per_s": 4.3, "lifetime_ps": 5.9, "percent_of_heat": 2.4}], "heat_capacity_weighted_anharmonic_linewidth_percent_of_frequency": 3.2, "cubic_forces_at_classical_thermal_displacements_percent_of_harmonic": 20, "four_phonon_percent_of_heat_carrying_phonons_scattering": 12, "tunnelling_percent_of_conductivity": 26}, "ground_state": {"method": "r²SCAN", "program": "dft", "energy_above_hull_meV_per_atom": 0, "magnetic_order": "none"}, "notes_on_the_results": {"notes": ["The conductivity would be 11% higher without four-phonon scattering, and unchanged in the relaxation-time approximation.", "Our own correction for the longest sound waves, which phono3py's mesh samples poorly, gives 13% of the conductivity.", "The grains' walls are taken to scatter every phonon. The conductivity in grains includes 0.79 W/(m K) of tunnelling, which was calculated again with the walls' scattering added to the modes' widths. The values by axis within one grain include tunnelling.", "Tunnelling isn't calculated again for the mean values without four-phonon scattering and with one isotope of each element, but is held at 0.79 W/(m K).", "By the fitted force constants, the lowest optical mode at Γ is 93 cm⁻¹, with 46% of its kinetic energy on O (16% on O4 and 15% on O6), 27% on Sc and 19% on Si (19% on Si2); and the lowest mode of the waves that double the cell, at q = (0, 1/2, 0), is 47 cm⁻¹, with 39% of its kinetic energy on O, 22% on Sc, 20% on Si (14% on Si2) and 19% on Sr. A mode can be low because its atoms are heavy, so these shares needn't show which atom is held most loosely.", "A separate calculation of its harmonic spectrum, by frozen waves, found no imaginary mode at its own wavevectors."]}, "run_times": {"this_property": ["Drawing of randomly displaced supercells: 3 s on 4 vCPUs (AMD EPYC).", "r²SCAN single point, 70 runs: from 9 s (96 atoms, 3 k-points) to 37 s (160 atoms, 6 k-points) on 16 vCPUs (AMD EPYC), summing to 18 min.", "r²SCAN single point, 4 runs (96 atoms, 2 k-points): 21 to 22 s each on 4 vCPUs (AMD EPYC), summing to 86 s.", "r²SCAN DFPT permittivity and Born charges with their ground state (32 atoms, 24 k-points, further k-points of its own for the field's response): 22 s on 16 vCPUs (AMD EPYC).", "phono3py and FourPhonon, phonon Boltzmann transport with three-phonon scattering and randomly sampled four-phonon processes, after a fit of force constants to given forces (32 atoms, 147 three-phonon q-points): 13 min on 16 vCPUs (AMD EPYC).", "Together these used 8.5 vCPU-hours."]}}